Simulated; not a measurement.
{"property": "nucleation of a metal on a surface: a small cluster, flat against heaped", "metal": "Pd", "atoms": 3, "substrate": "a free monolayer of MoS₂, with one top S in 16 missing", "series": ["Pd clusters on a free monolayer of MoS₂, with one top S in 16 missing, by the number of atoms", "Clusters of 3 atoms on a free monolayer of MoS₂, with one top S in 16 missing, by the metal", "Clusters of 3 Pd atoms, by the substrate"], "slab": "The sheet has the bulk crystal's lattice, and one atom is held so that it can't drift. Its cell has 47 atoms.", "method": "Plane-wave PAW DFT in our DFT code, with a dipole correction, a 2×2 k-mesh and 0.03 eV of Gaussian smearing, from which the energies are extrapolated to none. r²SCAN+rVV10 (cutoff 450 eV) chose the structures. PBEsol (420 eV) and rev-vdW-DF2 (420 eV) relaxed those again wherever they give a value, with no wider search. All are on r²SCAN+rVV10's lattice. In our DFT code each final energy had a search for lower electronic states with collinear spins, which doesn't try every magnetic order. There is no spin–orbit, zero-point or thermal term, and no vibrations were calculated. The free atom is in each method's lowest state, which needn't be the real atom's.", "search": "The learned potentials PET-MAD-S v1.6.0 and PET-OMat-S v1.0.0 (with D3) and a third one relaxed 390 random, grown and altered starts, and any that split or came within 4.3 Å of its periodic image was dropped. r²SCAN+rVV10 at 450 eV on a 1×1 k-mesh shifted off Γ began to relax 14 of their low structures, and went on with 8, of which 3 had the full settings. A potential also chose some of the relaxations' steps, but every structure here ends on DFT's own forces (at most 0.06 eV/Å, or 0.08 in the other relaxed methods).", "definitions": "A cluster is heaped if an atom sits on top of others, or stands over 1.2 Å above one and clearly further from the slab, so an upright one counts. Any other is called flat, and can be tilted, puckered or even three-dimensional. Either may be a saddle. One under which a bond of the slab has parted counts apart, as reacted. Reactions, alloying and defects weren't searched for. But for their difference, the energies are of the lower of flat and heaped, and a positive binding is a gain.", "known_errors": "This method missed our own marks against measurements. In r²SCAN+rVV10, dimers' binding on metals had a median error of 47% (0.09 eV; always guessing the measured median gives 34%), too strong in 6 of 14, with the right sign in 10 of 11 changes over 0.1 eV. Lone atoms' binding, nearly all on metals, had a median error of 26% (0.53 eV; always guessing the measured median gives 15%), too strong in 21 of 26, with the right sign in 48 of 62 changes over 0.1 eV. Whether the flat cluster of six is the lower gave the observed wetting in 50 of 59 pairs, and wrongly said 'wets' in 9 and 'does not wet' in 0, while guessing that metals alone are wetted gets 50. No nitride, silica or passivated face was among these. A search of twice the effort from another seed, on 25 random pairs of this sort, ended over 0.1 eV lower for 8 of 129 structures and as much higher for 1 (by at most 1.2 eV, or 11% of that one's binding against free atoms). It found 6 forms that the first hadn't, and missed 3. With a denser mesh (and a metal one layer thicker) or a wider sheet, the binding per atom of 12 clusters of four against free atoms moved by at most 0.09 eV (2%). Heaped less flat moved by at most 0.11 eV (10% of its mean size), but for one case whose new search missed the lowest heap, by 2.0 eV.", "doubts": ["The lone adatom sits in the cell's one vacancy, so a binding against lone adatoms or smaller clusters sets one cluster on one vacancy against parts that each have their own. It's far weaker than the binding of an atom that arrives over the perfect sheet, and a negative value doesn't mean that the atoms repel.", "Bulk Pd is magnetic in r²SCAN+rVV10, which the real metal isn't.", "Some of these results are doubtful; see the notes after them."], "note": "Its flat form's atoms differ in height by 1.3 Å, so that form isn't a level layer.", "energies_eV": {"heaped less flat, for the whole cluster (positive if flat is lower)": {"r²SCAN+rVV10": 3.22, "rev-vdW-DF2": 3.04}, "binding per atom, against lone adatoms": {"r²SCAN+rVV10": -1.15, "PBEsol": -1.08, "rev-vdW-DF2": -1.11}, "binding of the last atom, against a lone adatom": {"r²SCAN+rVV10": -1.6, "PBEsol": -1.51, "rev-vdW-DF2": -1.56}, "energy per atom over the bulk metal": {"r²SCAN+rVV10": 1.03, "PBEsol": 0.95, "rev-vdW-DF2": 0.94}, "binding per atom, against free atoms": {"r²SCAN+rVV10": 3.41, "PBEsol": 3.49, "rev-vdW-DF2": 3.08}}, "agreement_on_the_sign": {"heaped less flat, for the whole cluster (positive if flat is lower)": "all 2 methods agree", "binding per atom, against lone adatoms": "all 3 methods agree"}, "changes_of_form": ["In PBEsol the heaped cluster fell apart."], "structures_in_r²SCAN+rVV10": {"surface_cell_ang": [[12.69, 0.0], [-6.35, 10.99]], "flat": {"shape": "planar", "raised_atoms": 0, "distances_between_neighbours_ang": [2.64, 2.75, 2.75], "each_atom's_nearest_in_the_slab_ang": ["Mo 2.63, Mo 2.65, Mo 2.69", "S 2.30, S 2.39", "S 2.31, S 2.35"], "heights_over_the_clean_slab's_highest_atom_but_H_ang": [0.32, 1.66, 1.66], "largest_move_of_a_slab_atom_but_H_ang": 0.12, "bader_charge_e": 0.04, "atoms'_Hirshfeld_moments_muB": [0.0, 0.0, 0.0], "moment_of_the_cell_muB": 0.0, "highest_filled_and_lowest_empty_level_on_the_mesh_from_the_vacuum_eV": [-5.27, -4.05], "binding_within_the_cluster_lifted_off_and_frozen_eV": 3.78, "binding_of_that_frozen_cluster_to_the_slab_eV": 6.45, "distance_to_its_periodic_image_ang": 10.5, "atoms_from_its_middle_ang": ["Pd 1.34 -0.03 -0.89", "Pd -0.64 1.33 0.44", "Pd -0.70 -1.31 0.45"], "nearest_slab_atoms_ang": ["S -0.19 2.81 -1.25", "S -0.16 -2.76 -1.27", "S -1.75 0.00 -1.20", "Mo -0.19 0.94 -2.79", "Mo 1.39 -1.84 -2.83", "Mo 2.96 0.92 -2.82", "S 2.95 -2.70 -1.25", "S 4.48 -0.01 -1.24", "S 2.93 2.71 -1.25"]}, "heaped": {"shape": "planar", "raised_atoms": 1, "distances_between_neighbours_ang": [2.51, 2.62, 2.65], "each_atom's_nearest_in_the_slab_ang": ["S 2.31, S 2.32, S 2.41", "S 2.29", "S 4.12"], "heights_over_the_clean_slab's_highest_atom_but_H_ang": [1.31, 2.03, 3.8], "largest_move_of_a_slab_atom_but_H_ang": 0.14, "bader_charge_e": 0.25, "atoms'_Hirshfeld_moments_muB": [0.3, 0.5, 0.8], "moment_of_the_cell_muB": 2.0, "highest_filled_and_lowest_empty_level_on_the_mesh_from_the_vacuum_eV": [-4.97, -4.58], "binding_within_the_cluster_lifted_off_and_frozen_eV": 4.11, "binding_of_that_frozen_cluster_to_the_slab_eV": 2.89, "distance_to_its_periodic_image_ang": 10.5, "atoms_from_its_middle_ang": ["Pd -1.01 -0.46 -1.07", "Pd 1.23 0.74 -0.35", "Pd -0.22 -0.28 1.42"], "nearest_slab_atoms_ang": ["S 2.03 1.30 -2.43", "S -1.13 1.43 -2.41", "S 0.51 -1.58 -2.42", "S -2.71 -1.54 -2.39", "Mo -1.11 -0.55 -3.94"]}}, "lone_adatom": {"binding_against_the_free_atom_eV": {"r²SCAN+rVV10": 4.56, "PBEsol": 4.58, "rev-vdW-DF2": 4.2}, "in_r²SCAN+rVV10": {"each_atom's_nearest_in_the_slab_ang": ["Mo 2.65, Mo 2.65, Mo 2.65"], "heights_over_the_clean_slab's_highest_atom_but_H_ang": [0.29], "largest_move_of_a_slab_atom_but_H_ang": 0.08, "bader_charge_e": -0.16, "atoms'_Hirshfeld_moments_muB": [0.0], "moment_of_the_cell_muB": 0.0, "highest_filled_and_lowest_empty_level_on_the_mesh_from_the_vacuum_eV": [-5.88, -4.36]}}, "free_atom's_unpaired_electrons": {"r²SCAN+rVV10": 0.0, "PBEsol": 0.0, "rev-vdW-DF2": 0.0, "HSE06+D3(BJ)": 0.0, "r²SCAN+rVV10 in VASP": 0.0}, "bulk_metal_cohesive_energy_eV": {"r²SCAN+rVV10": 4.44, "PBEsol": 4.44, "rev-vdW-DF2": 4.02}, "clean_slab_in_r²SCAN+rVV10": {"band_edges_from_the_vacuum_on_a_3x3_mesh_through_Gamma_eV": [-6.02, -4.85]}, "other_runs": "Those of the lone adatom, the clean slab and the other references are in this pair's record of two atoms, and each smaller cluster's in its own.", "notes_on_the_results": {"doubts": ["Only the flat cluster has an atom in the vacancy, so heaped less flat is largely the vacancy's binding, and not a preference of shape.", "The program questioned the state or energy of the lone adatom in HSE06+D3(BJ) (dispersion_reference_change)."]}, "run_times": ["relaxations with a learned potential, and not DFT, 4 runs (50 atoms): 1 to 17 s each on one shared H100.", "search for a cluster's structures on the learned potential PET-MAD-S v1.6.0 (50 atoms): 279 s on 8 vCPUs (Intel Xeon).", "search for a cluster's structures on the learned potential PET-OMat-S v1.0.0 (50 atoms): 181 s on 8 vCPUs (AMD EPYC).", "r²SCAN+rVV10 points of a first look at a cluster, in our DFT code, 7 runs (50 atoms): 89 to 169 s each on 8 vCPUs (AMD EPYC 9755, Intel Xeon).", "r²SCAN+rVV10 points of a first look at a cluster (first steps chosen on PET-MAD-S v1.6.0, corrected to them), in our DFT code, 5 runs (50 atoms): 84 to 228 s each on 8 vCPUs (AMD EPYC 9755, Intel Xeon).", "r²SCAN+rVV10 points of a first look at a cluster (first steps chosen on PET-OMat-S v1.0.0, corrected to them), in our DFT code, 2 runs (50 atoms): 87 to 114 s each on 8 vCPUs (AMD EPYC, AMD EPYC 9755).", "r²SCAN+rVV10 points that relax a cluster (first steps chosen on PET-MAD-S v1.6.0, corrected to them), in our DFT code, 2 runs (50 atoms): 75 to 84 s each on 8 vCPUs (AMD EPYC 9755, Intel Xeon).", "r²SCAN+rVV10 points that relax a cluster, in our DFT code, 4 runs (50 atoms): 48 to 194 s each on 8 vCPUs (AMD EPYC 9755).", "r²SCAN+rVV10 points that relax a cluster, with the search for lower states, in our DFT code, 2 runs (50 atoms): 236 to 240 s each on 16 vCPUs (AMD EPYC, Intel Xeon).", "r²SCAN+rVV10 points that relax a cluster, with the search for lower states (first steps chosen on PET-MAD-S v1.6.0, corrected to them), in our DFT code (50 atoms): 210 s on 16 vCPUs (AMD EPYC).", "PBEsol points that relax a cluster, with the search for lower states, in our DFT code (50 atoms): 77 s on 16 vCPUs (Intel Xeon).", "rev-vdW-DF2 points that relax a cluster, with the search for lower states, in our DFT code (50 atoms): 105 s on 16 vCPUs (AMD EPYC 9755).", "r²SCAN+rVV10 single points of a cluster lifted off its slab, with the search for lower states, in our DFT code, 2 runs (3 atoms): 270 to 445 s each on 8 vCPUs (AMD EPYC 9755, Intel Xeon).", "PBEsol points that relax a cluster, with the search for lower states (first steps chosen on PET-MAD-S v1.6.0, corrected to them), in our DFT code (50 atoms): 403 s on 16 vCPUs (AMD EPYC).", "rev-vdW-DF2 points that relax a cluster, with the search for lower states (first steps chosen on PET-MAD-S v1.6.0, corrected to them), in our DFT code (50 atoms): 172 s on 16 vCPUs (Intel Xeon)."]}